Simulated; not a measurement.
{"what": "One Ar atom of 15 eV hits GaN(0001), with three Cl for every four top Ga atoms, along the normal, as an ion from a plasma would", "aimed_at": "a point 0.1 Å from the highest Ga atom", "series": "Other records change one of the energy, the projectile, the angle, the aim and the surface.", "method": "Born–Oppenheimer dynamics on r²SCAN forces from plane-wave PAW DFT in VASP, at a cutoff of 400 eV, with the PAW files N_GW_new, Ga_d_GW, H_GW, Cl_h and Ar_GW, the Γ point, Gaussian smearing of 0.08 eV and no dipole correction. Our script moved the atoms by velocity Verlet, with a varying time step. The slab was relaxed in r²SCAN, to forces of 0.03 eV/Å, and starts at rest, with no thermal or zero-point motion. The Ar arrives as a neutral atom with 15 eV far from the surface, and stands for an ion that has been neutralised on its way in. The atoms at the slab's back are on weak springs, with friction and a mass of at least 16 daltons, so that they take up the shock as a deep solid would. Atoms over 4.1 Å to the side of the first contact have a weaker friction, which takes up what would have spread sideways, unless the projectile has touched them or they're off their sites. Spin-polarised states are tried as atoms come loose. They're also tried every 70 steps while a bond is broken. If a trial's state is lower, and the atom or group that gains the moment is loose, that gets the difference back as motion, having been pulled back by too high a state. Otherwise the difference is lost. Whatever comes clear of the slab is taken out of the cell, and its energy is corrected for the rest of its way by calculating it and the slab apart. The run ends 60 fs after the last atom had 1 eV or was on its way out, or at a limit of time or steps. It goes on for up to 510 fs after the hardest collision while a halogen, or a projectile heavier than He, is driven in and most of the energy is potential, since it may then rebound. If a bond has changed, an atom other than H is over 2 Å from its place, or the slab has gained or lost an atom, it's then relaxed with its back held, which is a sudden quench.", "surface": "The slab was cut from the bulk crystal, with 4 bilayers, and H on three in four of the back's N atoms, which fills its bands. The lowest 2 bilayers and those H are held. The best arrangements from annealing with the learned potential PET-MAD-S were at most 0.01 eV lower in DFT. The slab is undoped, so the field of the crystal's spontaneous polarisation isn't screened by carriers. In the pattern that was calculated for this cell, two Cl in three lean into uneven bridges. For this impact it was thickened by 5.1 Å of its crystal. The cell is Ga₇₂Cl₉N₇₂H₉, over 105 Å², and 16.7 Å thick. Here only 33 atoms count as its back, and the rest are free.", "known_errors": "This is one trajectory, and no yield or mean. The first collision changes smoothly with the aim and the energy, but what leaves and what damage stays can change wholly with a shift of a few tenths of an Å, as a real surface's vibrations would bring. The surface is undamaged, where one under a plasma is soon disordered. The electrons stay in their ground state, so an ion's neutralisation energy and any heating of the electrons are left out. Along the part of its path that lies no more than 1 Å outside the slab, Lindhard and Scharff's formula puts the projectile's loss to them at 1.1 eV (7% of its energy), which is only a rough guide for so slow an atom, and ignores the slab's gap, which should lessen it. The usual cells' sizes and frictions were tested with the learned potential NEP89 and a ZBL repulsion, on 780 impacts of Ar at 25 to 75 eV on 13 surfaces, against cells of about 800 to 1,500 atoms, which for the amorphous ones were wider but no deeper. The projectile's fate was the same in 97%, and the energy that it kept differed by a mean 0.4% of the impact's. Where either cell lost an atom off its top, both lost as many in about 70%. The counts of broken bonds differed by 28% of their mean. This sort of impact hasn't been checked against measurements.", "depths": "Depths count down from the host's top, which is the highest atom of its own elements in the slab at rest, outside any loose molecule, and are negative above that. Bonds are judged by distance.", "first_atoms_near_the_line_of_flight_in_r²SCAN": [{"atom": "Cl", "depth_Å": -1.8, "off_the_line_by_Å": 1.78, "bonded_to": "2 Ga", "its_shortest_bond_Å": 2.32, "Bader_charge_e": -0.59}, {"atom": "Cl", "depth_Å": -1.84, "off_the_line_by_Å": 1.85, "bonded_to": "2 Ga", "its_shortest_bond_Å": 2.3, "Bader_charge_e": -0.6}, {"atom": "Ga", "depth_Å": 0.0, "off_the_line_by_Å": 0.1, "bonded_to": "2 Cl and 3 N", "its_shortest_bond_Å": 1.95, "Bader_charge_e": 1.63}, {"atom": "N", "depth_Å": 0.74, "off_the_line_by_Å": 1.71, "bonded_to": "4 Ga", "its_shortest_bond_Å": 1.94, "Bader_charge_e": -1.57}], "outcome_in_r²SCAN": "The Ar is reflected, and keeps 1.42 eV (9.5% of its energy). Nothing else leaves within 415 fs. Once relaxed, atoms of the slab that have moved by over 1 Å: 8 Cl (the deepest began 1.8 Å above the host's top). The furthest move is 1.70 Å. Bonds between its remaining atoms that are broken: 6 Ga–Cl. New ones: 3 Ga–Cl (2.38 Å). That is only a rearrangement, within 0.2 eV of the untouched slab's energy.", "the_trajectory_in_r²SCAN": {"fs": 415, "steps": 157, "the_projectile's_greatest_depth_Å": -1.44, "its_closest_approaches_Å": {"Cl": 2.15, "Ga": 1.92, "N": 2.62}, "what_came_clear": [{"what": "Ar", "through": "the top", "clear_after_fs": 356, "kinetic_energy_far_away_eV": 1.42, "degrees_from_the_normal": 15, "turned_by_degrees": 165, "cost_of_the_rest_of_its_way_when_taken_out_eV": 0.02}], "greatest_kinetic_energy_of_one_of_the_slab's_atoms_eV": {"N": {"in_the_trajectory": 0.09, "from_a_head-on_collision_of_two_free_atoms": 11.53}, "Ga": {"in_the_trajectory": 1.7, "from_a_head-on_collision_of_two_free_atoms": 13.89}, "Cl": {"in_the_trajectory": 2.04, "from_a_head-on_collision_of_two_free_atoms": 14.95}}, "where_the_energy_is_at_the_end_eV": {"the_motion_of_all_that_left": 1.42, "the_motion_of_all_that_stayed": 3.9, "potential_energy": 5.6, "taken_up_by_friction": 4.28, "lost_by_the_total's_error": -0.2}, "some_steps": {"columns": ["fs", "the projectile's depth, Å", "its kinetic energy, eV", "its nearest atom, Å", "the slab's kinetic energy, eV", "the potential energy, eV"], "rows": [[1.3, -5.04, 15.03, "Cl 3.70", 0.0, -0.03], [8.9, -4.39, 14.93, "Cl 3.15", 0.0, 0.08], [16.6, -3.74, 14.14, "Cl 2.64", 0.01, 0.87], [24.8, -3.1, 11.14, "Cl 2.26", 0.28, 3.63], [30.4, -2.72, 8.18, "Cl 2.15", 1.16, 5.72], [34.6, -2.48, 6.57, "Cl 2.17", 2.36, 6.12], [46.9, -1.93, 4.83, "Ga 2.02", 4.27, 5.93], [63.7, -1.52, 1.87, "Ga 2.03", 6.79, 6.35], [142.3, -1.93, 0.64, "Cl 2.59", 5.09, 8.58], [206.8, -2.56, 0.83, "Cl 2.60", 5.9, 6.78], [293.8, -4.22, 1.37, "Cl 3.25", 4.15, 6.6], [344.4, -5.5, 1.44, "Cl 3.90", 5.63, 4.4], [386.5, null, null, null, 4.93, 4.79]]}}, "the_hardest_collision": {"about": "The step with the greatest force on the projectile, before anything had left. Its potential energy counts from the slab at rest and the projectile far away, and is a single point in each method on r²SCAN's structures.", "fs": 30.4, "depth_Å": -2.72, "nearest_atom": "Cl", "distance_Å": 2.15, "r²SCAN_force_eV_per_Å": 10.9, "the_projectile's_kinetic_energy_eV": 8.18, "potential_energy_eV": {"r²SCAN": 5.72, "r²SCAN+rVV10": 5.54, "PBEsol": 5.1, "RPBE": 6.16}, "the_methods'_spread": "1.06 eV, which is 7% of the impact's energy"}, "afterwards": {"about": "The slab was relaxed in r²SCAN to forces of 0.05 eV/Å, which can leave a few tenths of an eV of strain. The lasting energy is that of this slab, and of each atom or group that was taken out, relaxed and at rest, over the untouched slab's and the free projectile's. The other methods' are single points on r²SCAN's structures.", "lasting_energy_eV (negative is downhill)": {"r²SCAN": -0.02, "r²SCAN+rVV10": 0.01, "PBEsol": 0.08, "RPBE": -0.03}, "methods_on_its_sign": "too near zero to tell", "starting_places_with_no_like_atom_within_1_Å": "8 Cl", "the_furthest_moves_of_over_1_Å": ["Cl from 1.28 -1.34 1.84 to 2.92 -1.68 2.10", "Cl from 0.19 -4.51 1.84 to -0.32 -2.91 2.11", "Cl from 3.48 -3.87 1.84 to 2.38 -5.10 2.10", "Cl from 5.11 -0.45 2.10 to 5.38 0.75 2.04", "Cl from -3.16 1.91 2.10 to -2.26 1.09 2.05", "Cl from -2.49 -1.64 2.10 to -3.64 -1.99 2.05", "Cl from 3.54 2.56 1.80 to 3.64 3.57 1.74", "Cl from 0.23 1.76 1.80 to 1.05 1.18 1.75"]}, "starting_structure": {"about": "36 atoms at and beneath the first contact, relaxed in r²SCAN. All places are in Cartesian Å, with x and y from the aim, and z from the host's top. The line of flight crosses x = y = 0 at z = 0.00.", "cell": [[-5.503, 9.531, 0.0], [-11.006, 0.0, 0.0], [0.0, 0.0, 30.7]], "r²SCAN_gap_on_these_k-points_eV": 2.55, "atoms": ["Cl -2.49 -1.64 2.10", "Cl -3.16 1.91 2.10", "Cl 1.28 -1.34 1.84", "Cl 0.19 -4.51 1.84", "Cl 0.23 1.76 1.80", "Cl 3.54 2.56 1.80", "Ga -0.09 -0.03 0.00", "Ga -2.90 -1.62 -0.04", "Ga -2.97 1.55 -0.04", "Ga 2.51 -1.64 -0.09", "Ga -0.16 -3.29 -0.09", "Ga 2.65 1.61 -0.12", "Ga -0.16 3.00 -0.13", "N -1.02 -1.64 -0.66", "N 4.36 -1.72 -0.66", "N -3.85 -0.06 -0.68", "N -1.21 -4.82 -0.73", "N 1.71 0.03 -0.74", "N -1.06 4.61 -0.74", "N -1.16 1.46 -0.75", "N 4.48 1.51 -0.75", "N 1.65 -3.24 -0.77", "N 1.65 3.12 -0.79", "Ga -1.08 -1.64 -2.64", "Ga -3.85 -0.05 -2.64", "Ga 1.67 -0.03 -2.69", "Ga -1.12 1.51 -2.69", "Ga 1.65 -3.23 -2.71", "Ga 1.65 3.12 -2.74", "N -2.91 -1.63 -3.31", "N -2.96 1.54 -3.31", "N -0.19 -3.24 -3.32", "N -0.17 -0.06 -3.33", "N 2.57 -1.63 -3.33", "N 2.60 1.54 -3.35", "N -0.19 3.09 -3.35"]}, "run_times": ["r²SCAN relaxation in VASP (162 atoms): 3,050 s on 32 vCPUs (AMD EPYC).", "single points of a free atom or molecule in VASP, in several spin states (r²SCAN) (1 atoms): 32 s on 16 vCPUs (AMD EPYC).", "a leg of a r²SCAN trajectory in VASP, 3 runs (163 atoms): 7,017 to 7,288 s each on 32 vCPUs (AMD EPYC).", "single points in VASP (r²SCAN, r²SCAN+rVV10, PBEsol, RPBE), 3 runs (162 to 163 atoms): 408 to 764 s each on 32 vCPUs (AMD EPYC).", "single points of a free atom or molecule in VASP, in several spin states (r²SCAN, r²SCAN+rVV10, PBEsol, RPBE) (1 atoms): 54 s on 16 vCPUs (AMD EPYC).", "r²SCAN relaxation in VASP, after an impact (162 atoms): 2,988 s on 32 vCPUs (AMD EPYC).", "r²SCAN single point in VASP, with Bader's charges by critic2 (162 atoms): 350 s on 32 vCPUs (AMD EPYC)."]}